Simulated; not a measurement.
{"formula": "Ge(SO3)2", "space_group": "P2_1/c", "property": "dielectric response", "method": {"name": "r²SCAN perturbation theory, at 0 K", "program": "dft", "known_error": "In our tests against measurements, in r²SCAN, electronic permittivities of main-group and closed-shell compounds were typically 4% too high (65 crystals), and static ones under 20 were 4% off (85, mostly measured at room temperature)."}, "notes": ["The indices and the reflectance, at normal incidence, hold well below the gap and above the vibrations, and the polarisability is by Clausius and Mossotti's relation. A single permittivity is a mean over directions, and the single index and the reflectance follow from the mean electronic permittivity. The principal indices are listed lowest first, and the birefringence is their spread.", "Tensors have x along a and y in the plane of a and b, and a Born tensor is that of the atom at its site's listed position, with a row for each direction of the field. An element's sites are numbered in the structure's order.", "The listed frequencies are harmonic, at Γ and transverse, with each degenerate set given once. Stability away from Γ wasn't calculated.", "The remaining notes are on the crystal's structure and ground state.", "The gap in r²SCAN is typically 20 to 30% too narrow, by our tests."], "structure": {"cell": {"a": 4.907, "b": 6.643, "c": 8.67, "beta": 123.88}, "sites": [["Ge", "2a", 0, 0, 0], ["S", "4e", 0.32, 0.1866, 0.8086], ["O", "4e", 0.206, 0.0934, 0.2457], ["O", "4e", 0.2771, 0.1717, 0.9733], ["O", "4e", 0.3035, 0.7152, 0.5857]], "relaxed_in": "r²SCAN", "starting_structure": "a guess, made by putting other elements into another crystal's structure, and relaxing or resizing it with learned potentials"}, "values": {"static_permittivity": 7.12, "electronic_permittivity": 3.05, "ionic_permittivity": 4.06, "refractive_index": 1.75, "principal_refractive_indices": [1.698, 1.733, 1.809], "birefringence": 0.11, "reflectance_below_the_gap": 0.074, "electronic_polarisability_Å3_per_formula_unit": 11.4, "static_permittivity_tensor": [[8.67, 0, -0.06], [0, 5.96, 0], [-0.06, 0, 6.72]], "electronic_permittivity_tensor": [[3.27, 0, -0.01], [0, 2.88, 0], [-0.01, 0, 3.0]], "born_charges_e": [{"site": "Ge", "mean": 4.55, "tensor": [[5.09, -0.34, 0.53], [0.06, 4.09, 1.16], [-0.36, -0.53, 4.47]]}, {"site": "S", "mean": 2.78, "tensor": [[3.28, 0.23, -0.33], [-0.18, 2.45, -1.11], [0.17, -1.17, 2.61]]}, {"site": "O1", "mean": -1.69, "tensor": [[-0.98, -0.19, -0.11], [-0.24, -2.41, -0.82], [-0.16, -1.48, -1.67]]}, {"site": "O2", "mean": -1.71, "tensor": [[-2.27, -0.3, 1.29], [-0.63, -1.05, 0.56], [0.89, 0.23, -1.81]]}, {"site": "O3", "mean": -1.66, "tensor": [[-2.58, -0.08, -1.11], [-0.57, -1.03, -0.3], [-0.72, -0.17, -1.37]]}], "infrared_active_frequencies_cm-1": [115, 179, 194, 200, 228, 254, 256, 267, 274, 299, 304, 326, 330, 383, 384, 551, 552, 585, 586, 708, 720, 832, 849, 873, 873, 976, 981], "permittivity_that_each_adds": [0.02, 0.07, 0.1, 0.01, 0.39, 0.03, 0.04, 0.48, 0.02, 0.81, 0.01, 0.56, 0.01, 0.18, 0.18, 0.06, 0.02, 0.0, 0.03, 0.11, 0.09, 0.41, 0.02, 0.24, 0.17, 0.0, 0.0], "other_optical_frequencies_cm-1": [104, 167, 172, 176, 198, 234, 274, 283, 283, 324, 364, 405, 514, 533, 548, 549, 693, 718, 790, 800, 813, 958, 990, 1003], "highest_polar_longitudinal_frequency_cm-1": 1011}, "ground_state": {"method": "r²SCAN", "program": "dft", "energy_above_hull_meV_per_atom": 32, "magnetic_order": "none"}, "notes_on_the_results": {"notes": ["Of the 4.06 that the ions add to the mean permittivity, 0.81 comes from the vibration at 299 cm⁻¹ (kinetic energy 56% Ge and 41% O), 0.56 from that at 326 cm⁻¹ (54% O, 30% Ge and 15% S) and 0.48 from that at 267 cm⁻¹ (59% O, 26% Ge and 15% S). The lowest vibration that adds 0.1 or more is at 228 cm⁻¹ (49% Ge, 35% O and 16% S), and adds 0.39. The polar vibrations' mean frequency, weighted by what each adds and taken over inverse squares, is 326 cm⁻¹. That leaves out those under 194 cm⁻¹, which together add only 0.09.", "The lowest optical vibration's kinetic energy is 68% O and 32% S, and the highest one's 71% O and 29% S.", "The structure's symmetry forbids piezoelectricity."]}, "run_times": {"this_property": ["r²SCAN DFPT Γ-point phonons, permittivity and Born charges with their ground state (18 atoms, 48 k-points, further k-points of its own for the field's response): 35 s on 16 vCPUs (AMD EPYC)."]}}